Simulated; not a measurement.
{"capacitor": "A film of wurtzite Al₀.₆₇Sc₀.₃₃N (0001), 8 cation planes thick, at the polar bulk's lattice, between Ti-ended TiC(111) electrodes", "model": "It's a periodic stack at 0 K, which starts as one domain with abrupt, coherent interfaces, though the search may move their outermost anions. One slab of the electrode joins the film's top to the next image's bottom, which shorts the capacitor. The cell's area is 27.6 Å², each plane has 3 of the film's cations, and the electrodes are strained onto it. The alloy is one ordered arrangement, with the same composition in every layer, and its rarer cations in zigzag chains of neighbours across the film, so its gap can differ from a random alloy's. Unless a change is named, the film starts stoichiometric, in whole bilayers. Polarisation is counted from the flat, layered form's, so it points to the metal-polar face.", "method": "Plane-wave PAW DFT in VASP 6.6.1 at 520 eV, with 6 irreducible k-points, Gaussian smearing of 0.15 eV and no spin. For each face the learned potential PET-MAD proposed structures, from a basin-hopping search of the registry and the outermost atoms' places, at one orientation of the electrode. The whole stack's atoms and its third cell vector were then relaxed in r²SCAN+rVV10, with PET-MAD proposing the steps. Every other method is a single point on that structure. A barrier is the distance from the Fermi level to the film's band edge, extrapolated to its outermost cations along the straight line of the electrostatic potential at its middle's atoms, whose slope is the field. In a polar (001) fluorite that line is fitted with a tail from each face, which falls to 31% a plane, so its field is the one that the middle would have without the faces' distortions. r²SCAN+rVV10's edges are those of a crystal that repeats the film's middle, on a Γ-centred mesh and without spin–orbit coupling. Each other method's edges are those, moved by its difference from r²SCAN+rVV10 in the bulk. r²SCAN+rVV10, PBEsol, LDA and RPBE, whose gaps are too small, are each self-consistent in the whole stack, as is TASK, whose gap is wider. The values with HSE06's edges keep r²SCAN+rVV10's potential and Fermi level in the stack. Here HSE06 is also self-consistent in the whole stack, electrode included, on a coarser mesh of 2 irreducible k-points. Its difference from r²SCAN+rVV10 on that mesh is added to r²SCAN+rVV10's values on the usual one. A hybrid isn't reliable in metals, so neither HSE06 value is a reference for the other. As a second code, Quantum ESPRESSO 7.5 repeats PBEsol on the same structure and k-points, with PseudoDojo's norm-conserving pseudopotentials at 84 Ry.", "known_errors": "These ideal interfaces miss our marks against measured ones, which are rough, oxidised and full of defects. Our 52 barriers with HSE06's edges are a mean of 0.6 eV (28%) off, counting three that we couldn't calculate as wholly wrong, and their changes between electrodes 0.47 eV (94%), with 71% of signs right. In GaN the Fermi level always came out too near the valence band, by up to 1.2 eV. In our own tests, HSE06 in the whole stack differed from its edges alone by a mean of 0.15 eV, and by up to 0.7 (25%). An electrode twice as thick moved two stacks' barriers by up to 0.07 eV (3%), and Quantum ESPRESSO matched VASP's PBEsol barriers to a mean of 0.01 eV (under 1%). Faces of nearly the same energy can have very different barriers, and the search can miss a lower one. Between HfO₂, Hf₀.₅Zr₀.₅O₂ and ZrO₂ on one electrode, beyond the usual shift between those films, 30% of the barriers differed by over 0.25 eV (14% of their mean), and the worst by 2.5 eV, which can reverse the change on switching. So such a difference may come from the face that was found, and not from the film or electrode.", "numerical_checks": "The relaxation took 5 DFT points, and left a largest force of 0.024 eV/Å. A single point with spin ended with moments of up to 0.09 µB, on Ti, and an energy 0.008 eV a cell lower. A finer k-mesh moves PBEsol's barriers by up to 0.025 eV (0.9% of its gap), and the voltage across the film from -0.370 to -0.392 V (by 6%). Spin moves r²SCAN+rVV10's barriers by up to 0.061 eV (1.9% of its gap), and the voltage across the film from -0.457 to -0.391 V (by 14%).", "doubts": ["The electrode is strained by up to 7.1%.", "Some of these results are doubtful; see the notes after them."], "the_film's_bulk": {"lattice": "stress-free", "atoms_in_its_cell": 12, "that_cell's_r²SCAN+rVV10_edges_A": [5.636, 5.657, 4.96], "angles_deg": [90.0, 90.0, 119.9], "gaps_eV": {"r²SCAN+rVV10": 3.28, "PBEsol": 2.8, "LDA": 2.75, "RPBE": 2.94, "TASK": 3.93, "HSE06": 4.2}, "the_polar_phase's_r²SCAN+rVV10_polarisation_across_the_film_uC_per_cm2": 106.3, "its_PBEsol_optical_permittivity": 5.7}, "the_electrodes": {"crystal": "rock-salt TiC", "face": "Ti-ended TiC(111)", "r²SCAN+rVV10_bulk_a_b_c_A": [4.319, 4.319, 4.319], "principal_strains_to_fit_the_film_percent": [7.1, 6.6], "atomic_planes": 7, "atoms_in_its_first_plane": {"Ti": 3}}, "outcome_polarised_upwards": "It stays polar, with 98% of the bulk's polarisation across its middle.", "barriers_at_the_bottom_and_top_eV": {"HSE06's edges on r²SCAN+rVV10's line-up": {"for_electrons": [0.99, 0.54], "for_holes": [3.13, 3.59]}, "r²SCAN+rVV10": {"for_electrons": [0.66, 0.2], "for_holes": [2.55, 3.01]}, "PBEsol": {"for_electrons": [0.48, 0.11], "for_holes": [2.24, 2.61]}, "LDA": {"for_electrons": [0.45, 0.09], "for_holes": [2.22, 2.58]}, "RPBE": {"for_electrons": [0.56, 0.16], "for_holes": [2.31, 2.71]}, "TASK": {"for_electrons": [0.92, 0.37], "for_holes": [2.93, 3.48]}, "HSE06 in the whole stack": {"for_electrons": [1.02, 0.44], "for_holes": [3.1, 3.68]}, "PBEsol in Quantum ESPRESSO": {"for_electrons": [0.49, 0.12], "for_holes": [2.25, 2.62]}}, "upward_field_in_the_film_MV_per_cm": {"r²SCAN+rVV10": -2.7, "PBEsol": -2.1, "LDA": -2.1, "RPBE": -2.3, "TASK": -3.2, "HSE06 in the whole stack": -3.4, "PBEsol in Quantum ESPRESSO": -2.1}, "barriers_on_the_coarser_mesh_eV": {"r²SCAN+rVV10": {"for_electrons": [0.72, 0.16], "for_holes": [2.49, 3.05]}, "HSE06": {"for_electrons": [1.08, 0.4], "for_holes": [3.04, 3.72]}}, "notes_on_the_results": {"doubts": ["In this stack, in r²SCAN+rVV10 a band edge at a face is within 0.3 eV of the Fermi level or past it, so carriers may spill into the film and screen it more than they would with the true gap."]}, "run_times": ["search for an interface's structure with the learned potential PET-MAD, 2 runs (45 atoms): 208 to 233 s each on 32 vCPUs (AMD EPYC).", "first relaxation of a capacitor with the learned potential PET-MAD (69 atoms): 18 s on 8 vCPUs (AMD EPYC).", "PBEsol single points of a capacitor, and of a crystal that repeats its film's middle, in Quantum ESPRESSO (69 atoms): 653 s on 32 vCPUs (AMD EPYC)."]}